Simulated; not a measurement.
{"reaction": "Mo(CH2CHCH2)Cp(CO) + HCl → MoH(CH2CHCH2)CpCl(CO)", "what": "Oxidative addition in the gas: the metal inserts into the Cl–H bond of HCl.", "abbreviations": {"Cp": "cyclopentadienyl, C5H5", "CH2CHCH2": "allyl"}, "about": "One reaction of two uncharged molecules in the gas. The first is a precursor for atomic layer or chemical vapour deposition, a fragment of one or the product of its earlier exchanges, and the other a co-reactant, etchant, by-product or radical that it may meet. Such reactions run where doses overlap, and are only analogues of those on a surface. The reaction was listed by rule, so the same pair may react faster in another way, and its molecules may never have been made. Each is taken as a monomer, though some, such as BH3 and many of Al's, dimerise. Formulas show which atoms are joined, and no multiple bonds.", "method": {"program": "PySCF 2.15.1, in Gaussian basis sets with density fitting. Elements beyond Kr have scalar-relativistic core potentials, and lighter ones no relativity.", "search": "The learned potential OrbMol-v2 searched each molecule's shapes, conformers and spins. It sought the path from random guesses with the bonds half made, and by drawing the free molecules together, and followed each saddle down on both sides. Isomers of one complex are taken to interconvert freely.", "structures": "The lowest few forms of each molecule and the lowest path's saddles were relaxed in ωB97X-D3(BJ), in def2-TZVP with def2-SVP on C and H. So were that path's intermediates, and the reactants' complex and the deepest one where the potential binds them by over 34 kJ/mol, in one whole spin. That functional also gave the harmonic vibrations (by finite differences), the dipoles, the Mayer bond orders and the Hirshfeld charges, whose free atoms are spherical, spin-restricted Hartree–Fock ones.", "energies": "Single points on those structures in def2-TZVPD, with no counterpoise correction. ωB97M-V is the main method, and each molecule has the spin that is lowest in it. Open shells are unrestricted, and so is a singlet saddle, pair's complex or molecule with a partly filled d shell, where ωB97X-D3(BJ) finds that lower. Those states were tested for stability only in that functional, from which the others start. The d⁰ molecules of Cr, Ru and Os were tested too, unless a doubt says otherwise, but are taken as open shells only where all four functionals prefer that by 8 kJ/mol or more, since exact exchange favours it. Other singlet molecules are restricted and untested. r²SCAN has no exact exchange, and usually puts barriers too low. Spin–orbit coupling is left out, but for the levels of free O, OH and halogen atoms, which are from separate first-order PBE0 runs in our DFT code.", "thermal_terms": "Ideal gases at 1 bar, of rigid rotors with unscaled harmonic vibrations, each in one conformer. The entropy of modes under about 100 cm⁻¹ is damped by Grimme's formula. All the methods share these terms.", "rates": "Transition-state theory from the free reactants over each saddle, with Eckart's tunnelling. That is in series with their meeting, as hard spheres 5 Å across, and with the products' parting, by detailed balance with such a meeting (or for a single product, with its falling apart at kT/h). They're forward rates, in the limit of high pressure, with any complex in a steady state. An error of 10 kJ/mol changes one eightfold at 300 °C. The shared entropies' error can be tenfold too, and isn't in the spread."}, "known_errors": ["Against measurements on small molecules, ωB97M-V missed three of our five marks. Its reaction enthalpies are off by 7 kJ/mol on average (8%) in 27 cases with no transition metal, which passed, and by 20 (24%) in 14 with one, which missed. Its 16 rates of abstraction are off threefold on average, which passed. Its 12 other rates are off twentyfold, and their changes between like cases by 106%, which missed. The worst are its only two of transition metals: Ti(NMe2)4 with NH3 is ten million times too slow, for no known reason, and Fe(CO)4 with H2, which changes spin, 20,000 times too fast. Its 20 activation energies are off by 7 kJ/mol (42%), which missed. In that order CCSD(T), which lacks that Ti case, is off by 6%, 16%, elevenfold, eightfold and 21%. Four more cases have no calculated rate. Nearly all the rates are of silanes and germanes, and none is of Mo, W, Ru, Rh or Ir, nor of an exchange between centres, a silylation, an addition to an oxo or a transfer of O.", "In 47 random cases with a rate, most of them small, a separate search from other random starts gave one over ten times higher in 1 (2%), by 300,000 times, and over ten times lower in 2.", "DFT refines only the potential's lowest saddle for a stage, unless that fails. "], "molecules": {"Mo(CH2CHCH2)Cp(CO)": {"spin": "singlet", "other_spins_over_it_kJ_mol": {"triplet": {"ωB97M-V": 10.3, "PW6B95-D3(BJ)": 19.9, "PBE0-D3(BJ)": 11.0, "r²SCAN-D4": 9.8}}, "charges_e": ["Mo +0.43"], "dipole_D": 2.47, "symmetry_number": 1}, "HCl": {"spin": "singlet", "reacting_bonds": ["Cl–H 1.28 Å, order 0.99"], "charges_e": ["Cl -0.13"], "dipole_D": 1.26, "symmetry_number": 1}, "MoH(CH2CHCH2)CpCl(CO)": {"search": "This form is from a further search, which made its ligands change places. It's 17 kJ/mol under the first search's in ωB97M-V, from which the path was sought.", "spin": "singlet", "reacting_bonds": ["Mo–Cl 2.50 Å, order 0.88", "Mo–H 1.66 Å, order 0.86"], "charges_e": ["Mo +0.41"], "dipole_D": 5.14, "symmetry_number": 1}}, "the_parted_bond_in_the_product": "Cl–H 3.97 Å, order 0.00", "reaction_enthalpy_at_298_K_kJ_mol": {"ωB97M-V": -132.0, "PW6B95-D3(BJ)": -130.8, "PBE0-D3(BJ)": -129.1, "r²SCAN-D4": -134.0, "range": "4.9 kJ/mol, 4% of their mean size", "signs": "agree"}, "of_which_zero_point_kJ_mol": 13.4, "reaction_entropy_at_298_K_J_mol_K": -150.6, "ωB97M-V_reaction_free_energy_at_1_bar_kJ_mol": {"100 °C": -75.6, "200 °C": -60.2, "300 °C": -44.8, "400 °C": -29.5}, "paths": [{"whole_spin": "singlet", "tries": 140, "path": "The lowest found. A lower one may exist.", "stages": [{"saddle_between": "the reactants' complex and the product, by descents on the potential, whose saddle is like this one", "imaginary_mode_cm-1": "517i", "enthalpy_over_the_free_reactants_at_298_K_kJ_mol": {"ωB97M-V": -44.7, "PW6B95-D3(BJ)": -48.5, "PBE0-D3(BJ)": -49.5, "r²SCAN-D4": -52.2, "range": "7.5 kJ/mol, 15% of their mean size", "signs": "agree"}, "of_which_zero_point_kJ_mol": 4.9, "entropy_at_298_K_J_mol_K": -142.6, "parting": ["Cl–H 1.30 Å, order 0.89"], "forming": ["Mo–Cl 2.68 Å, order 0.38", "Mo–H 2.53 Å, order 0.06"], "charge_on_the_first_reactants_atoms_e": -0.15, "structure_Å": "Mo 0.00 0.00 0.00; C 1.33 -0.84 1.57; H 1.54 -0.29 2.49; H 2.22 -1.29 1.12; C 0.12 -1.62 1.50; H -0.63 -1.63 2.31; C -0.10 -2.23 0.25; H 0.77 -2.63 -0.29; H -1.04 -2.76 0.06; C 1.08 -0.30 -2.10; H 1.22 -1.27 -2.58; C 1.96 0.30 -1.16; H 2.91 -0.11 -0.82; C 1.41 1.56 -0.78; H 1.88 2.29 -0.12; C 0.16 1.73 -1.48; H -0.47 2.62 -1.47; C -0.03 0.56 -2.28; H -0.89 0.36 -2.91; C -0.48 1.13 1.52; O -0.67 1.83 2.42; Cl -2.63 -0.40 -0.34; H -2.39 0.84 -0.06"}], "lowest_complexes_found": [{"what": "the reactants' complex", "enthalpy_over_the_free_reactants_at_298_K_kJ_mol": {"ωB97M-V": -51.7, "PW6B95-D3(BJ)": -53.4, "PBE0-D3(BJ)": -54.9, "r²SCAN-D4": -55.6, "range": "3.9 kJ/mol, 7% of their mean size", "signs": "agree"}, "entropy_at_298_K_J_mol_K": -139.9, "parting": ["Cl–H 1.29 Å, order 0.94"], "forming": ["Mo–Cl 2.57 Å, order 0.41", "Mo–H 3.18 Å, order 0.00"], "charge_on_the_first_reactants_atoms_e": -0.2}]}], "rates": {"°C": [100, 200, 300, 400], "log10_rate_constant_cm3_per_molecule_and_s": {"ωB97M-V": [-9.4, -9.5, -9.7, -10.1], "PW6B95-D3(BJ)": [-9.4, -9.4, -9.5, -9.8], "PBE0-D3(BJ)": [-9.4, -9.4, -9.5, -9.8], "r²SCAN-D4": [-9.4, -9.4, -9.4, -9.6], "range": [0.0, 0.1, 0.3, 0.5]}, "ωB97M-V_log10_chance_per_collision": [0.0, -0.1, -0.4, -0.8], "ωB97M-V_limited_at_300_°C_by": "a saddle", "ωB97M-V_tunnelling_factor_at_the_highest_saddle": [1.0, 1.0, 1.0, 1.0]}, "doubts": ["A single product has to lose its energy in collisions, so at a reactor's low pressure the rate can be far lower, or the product may fall apart in another way.", "Some of these results are doubtful; see the notes after them."], "notes_on_the_results": {"doubts": ["In ωB97X-D3(BJ) MoH(CH2CHCH2)CpCl(CO) has a singlet form at least 31 kJ/mol lower, in which a new C–H bond has formed, so it may not last.", "On the potential the singlet saddle's descent towards the products stops in a strained form, about 22 kJ/mol over them. The way between the two wasn't sought, so the barrier may be higher.", "Its highest saddle lies below the free reactants in electronic energy, where transition-state theory overstates the rate. No barrier was sought on the way into the complex before it.", "The product's values are for its lowest isomer, whose new ligands are 144° apart. The path may end in a higher isomer that has them side by side, and no way between the two was sought."]}, "run_times": ["search over shapes, conformers and spins, with the learned potential OrbMol-v2, 3 runs (2 to 23 atoms): 10 to 292 s each on 4 vCPUs (AMD EPYC).", "ωB97X-D3(BJ) relaxations and vibrations, and single points in four functionals, in PySCF, 2 runs (21 to 23 atoms): 5,651 to 5,896 s each on 8 vCPUs (AMD EPYC, Intel Xeon).", "ωB97X-D3(BJ) relaxations and vibrations, and single points in four functionals, in PySCF (2 atoms): 8 s on 4 vCPUs (AMD EPYC).", "search for a reaction's path, with the learned potential OrbMol-v2 (23 atoms): 1,069 s on 16 vCPUs (AMD EPYC).", "ωB97X-D3(BJ) saddle search and vibrations, and single points in four functionals, in PySCF (23 atoms): 3,192 s on 8 vCPUs (AMD EPYC).", "ωB97X-D3(BJ) relaxation of a complex, its vibrations, and single points in four functionals, in PySCF (23 atoms): 3,995 s on 8 vCPUs (AMD EPYC).", "search for forms with the ligands in other places, with the learned potential OrbMol-v2 (23 atoms): 93 s on 4 vCPUs (AMD EPYC).", "ωB97X-D3(BJ) relaxations and vibrations, and single points in four functionals, in PySCF, 2 runs (23 atoms): 1,730 to 5,798 s each on 16 vCPUs (AMD EPYC)."]}